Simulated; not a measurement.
{"series": "Adsorption of Cr(CO)6 on bare oxides", "what_changes": "the oxide", "about": "These values are gathered from the members' own records, and the series may have further members that aren't given here. A pair of members is compared in the methods that have both. The methods disagree on it if two put it in opposite orders, each by more than any stated margin, and it's otherwise too close to tell if one is within that margin. Signs are counted likewise. A percentage is null where the mean size is within the margin. Agreement between methods doesn't show that they're right.", "quantities": [{"quantity": "adsorption energy, in eV", "methods_and_checks": ["Plane-wave PAW DFT, with one adsorbate in a periodic slab's cell. A learned potential proposed the poses, r²SCAN+rVV10 relaxed the best, and the other functionals took its lowest structure, which they relaxed again on metals and left as it was elsewhere, so another form may be lower in them. Each value is for the lowest structure found in which the adsorbate stays whole, counted from the clean slab and the free adsorbate, and is negative for binding. A member that reacted in every start, or in effect in its lowest structure, is missing. Reactions weren't searched for and no barrier was calculated, so a member with no remark on a lower product may be only metastable too. Members can also differ in their cell, as each one's coverage shows, and unlike surfaces in their slab's thickness and in how fully they're ended."], "members": [{"member": "bare α-Al₂O₃(0001)", "note": "0.7 per nm²; O bonded to the surface's Al at 2.12 Å; its class is unchecked against measurements", "r²SCAN+rVV10": -1.3, "rev-vdW-DF2": -0.99, "RPBE-D3": -0.8, "HSE06-D3": -1.34, "ωB97M-V": -1.28}, {"member": "bare anatase TiO₂(101)", "note": "0.9 per nm²; O bonded to the surface's Ti at 2.55 Å; its class is unchecked against measurements", "r²SCAN+rVV10": -0.87, "rev-vdW-DF2": -0.6, "RPBE-D3": -0.54, "HSE06-D3": -0.93, "ωB97M-V": -0.9}, {"member": "bare monoclinic ZrO₂(-111)", "note": "0.8 per nm²; O bonded to the surface's Zr at 2.20 Å; its class is unchecked against measurements", "r²SCAN+rVV10": -1.48, "rev-vdW-DF2": -1.06, "RPBE-D3": -0.59, "HSE06-D3": -1.56, "ωB97M-V": -1.29}, {"member": "bare monoclinic HfO₂(-111)", "note": "0.8 per nm²; O bonded to the surface's Hf at 2.18 Å; its class is unchecked against measurements", "r²SCAN+rVV10": -1.58, "rev-vdW-DF2": -1.08, "RPBE-D3": -0.62, "HSE06-D3": -1.58, "ωB97M-V": -1.36}], "agreement": {"margin": 0.05, "all methods": {"on_each_member's_sign": {"agree": 4, "disagree": 0}, "on_each_pair's_order": {"agree": 2, "disagree": 2, "too_close_to_tell": 2}}, "rev-vdW-DF2 against r²SCAN+rVV10": {"on_each_member's_sign": {"agree": 4, "disagree": 0}, "on_each_pair's_order": {"agree": 5, "disagree": 0, "too_close_to_tell": 1}, "mean_difference": 0.375, "mean_absolute_difference_as_percent_of_the_mean_size": 28.7, "mean_absolute_difference_in_changes_between_members_as_percent_of_their_mean_size": 34.6}, "RPBE-D3 against r²SCAN+rVV10": {"on_each_member's_sign": {"agree": 4, "disagree": 0}, "on_each_pair's_order": {"agree": 2, "disagree": 2, "too_close_to_tell": 2}, "mean_difference": 0.67, "mean_absolute_difference_as_percent_of_the_mean_size": 51.2, "mean_absolute_difference_in_changes_between_members_as_percent_of_their_mean_size": 98.7}, "HSE06-D3 against r²SCAN+rVV10": {"on_each_member's_sign": {"agree": 4, "disagree": 0}, "on_each_pair's_order": {"agree": 5, "disagree": 0, "too_close_to_tell": 1}, "mean_difference": -0.045, "mean_absolute_difference_as_percent_of_the_mean_size": 3.4, "mean_absolute_difference_in_changes_between_members_as_percent_of_their_mean_size": 11.3}, "ωB97M-V against r²SCAN+rVV10": {"on_each_member's_sign": {"agree": 4, "disagree": 0}, "on_each_pair's_order": {"agree": 5, "disagree": 0, "too_close_to_tell": 1}, "mean_difference": 0.1, "mean_absolute_difference_as_percent_of_the_mean_size": 8.8, "mean_absolute_difference_in_changes_between_members_as_percent_of_their_mean_size": 39.8}}}]}